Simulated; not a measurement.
{"subject": "Diffusion of Mg along the Σ3 (111)[1-10] symmetric tilt boundary of Al (fcc)", "series": ["Solutes and the host's own atoms diffusing along the Σ3 (111)[1-10] symmetric tilt boundary of Al (fcc), in which the moving element changes", "Diffusion of Mg along grain boundaries of Al (fcc), in which the boundary changes", "Diffusion of Mg along the Σ3 (111)[1-10] symmetric tilt boundary of metals, in which the host changes"], "method": "Plane-wave PAW r²SCAN, at a cutoff of 300 eV, with no spin–orbit coupling, zero-point energy, tunnelling or entropy. The periodic cell has 144 sites and one defect, 9.8 Å from its images. Its size is fixed, as are the atoms at its second boundary, 13.9 Å away. The perfect crystal's cell has 108 sites, and meshes that are about as dense. A learned potential proposed the defect's forms and the hops between them, some of several atoms at once, within about 4.5 Å of the boundary. An optimiser of ours then relaxed on r²SCAN's forces the forms that might be lowest, and the forms and saddles of the lowest routes, aiming at 0.03 eV/Å, on 6 k-points and with a Gaussian smearing of 0.25 eV. Those runs had no spin. Hops in which atoms pass from site to site in a ring round the cell were left out. Each relaxed hop was traced from end to end, in steps that move no atom by more than about 1 Å, so a short one may have no points but its ends and its top. No frequencies were calculated. Each energy is a single point on 24 k-points, with a search for lower electronic states, extrapolated from a smearing of 0.15 eV. There the program solves a few k-points and interpolates to the rest, and the search's trials take a coarser mesh. The other methods are such single points on r²SCAN's deciding structures, on 24 k-points, scaled to their own volume of Al: PBEsol (300 eV, lengths × 1.0048) and RPBE (300 eV, lengths × 1.0177). Lengths, charges and moments are r²SCAN's. A route is a chain of hops that carries Mg on without end, at least partly along the named direction, and its migration barrier is its highest point over that defect's lowest form. A guest and its vacancy or extra atom travel together, within about half the cell's width, so routes on which they part are left out. Each activation energy counts from the lowest state in its own cell, so where the boundary binds the mover it can have a higher one than the crystal and still carry more. An activation energy adds the cost of forming that defect from the lowest state of Mg in the same cell, with the host's atoms taken from or given to the perfect crystal.", "known_errors": "In random cases without a gap, a second search, twice as hard and on another potential, changed the easiest direction's value by 0.03 eV on average (2% of the mean value), and by over 0.1 eV in 4 of 32, and the other direction's by 0.02 eV on average (1% of the mean value), and by over 0.1 eV in 3 of 32. In tests, mostly of metals' grain boundaries, a new search in a cell of about twice the area changed the easiest direction's value by 0.15 eV on average (8% of the mean value), and by over 0.1 eV in 7 of 12, and the other direction's by 0.13 eV on average (6% of the mean value), and by over 0.1 eV in 3 of 11. One ordered boundary or interface at 0 K isn't a real one, which is more disordered and has many routes.", "lab_check": "This sort missed its lab check, of activation energies in metals. Differences between guests in one metal were off by 0.41 eV, or 148% of their measured size. Differences between metals' self-diffusion were off by 0.50 eV, or 54% of their measured size. Most guests' measurements are of the triple product, which includes segregation, and were compared with the route's top over the guest in the perfect crystal. The median of three of our higher-energy boundaries stood for a polycrystal. Each was taken in its easiest direction, though a real polycrystal needs the harder ones too.", "clean_boundary": {"method": "r²SCAN", "crystal": "fcc", "sigma": 3, "disorientation_deg": 60.0, "energy_J_m2": 0.067, "excess_volume_A": 0.03, "work_of_separation_J_m2": 1.82, "roomiest_hole_radius_A": 2.0, "roomiest_hole_radius_in_the_bulk_A": 2.0, "repeat_in_coincidence_cells": 1, "found_by": "A search of 4,520 trials on interatomic potentials, ranked by the learned PET-MAD, varied the grains' slide, the boundary's number of atoms and its repeat, at the crystal's composition. r²SCAN relaxed the lowest candidates, and this is the lowest of those that ended soundly, or the simplest that ties with it."}, "in_the_perfect_crystal": [{"defect": "Mg on a site", "searched": {"PET-MAD": {"starts": 5, "forms": 1}, "r²SCAN": {"forms": 1}}, "forms": [{"form": "A", "Mg": {"neighbours_A": {"Al": [2.85, 2.85, 2.85, 2.85, 2.85, 2.86, 2.86, 2.86, 2.86, 2.86, 2.86, 2.86]}, "next_atom_beyond_those_A": 3.99, "Voronoi_volume_A3": 16.5, "from_the_nearest_Al_site_A": 0.0}, "over_the_lowest_form_eV": {"r²SCAN": 0.0}}], "lowest_form_over_the_lowest_state_of_Mg_here_eV": {"r²SCAN": 0.0, "PBEsol": 0.0, "RPBE": 0.0}}, {"defect": "Mg in place of Al, with one Al vacancy", "searched": {"PET-MAD": {"starts": 20, "forms": 7, "paths": 21}, "r²SCAN": {"forms": 7, "paths": 2, "further_tops_looked_at": 7}}, "forms": [{"form": "A", "Mg": {"neighbours_A": {"Al": [2.85, 2.85, 2.85, 2.85, 2.86, 2.86, 2.86, 2.86, 2.86, 2.86, 2.87, 2.89]}, "next_atom_beyond_those_A": 3.98, "Voronoi_volume_A3": 16.5, "from_the_nearest_Al_site_A": 0.02}, "emptiest_Al_site_before_it_was_emptied": {"neighbours_A": {"Al": [2.82, 2.82, 2.82, 2.82, 2.82, 2.82, 2.82, 2.82, 2.82, 2.82, 2.82, 2.82]}, "next_atom_beyond_those_A": 3.99, "Voronoi_volume_A3": 15.9}, "nearest_atom_to_that_site_now_A": 2.74, "Mg_to_that_A": 5.63, "over_the_lowest_form_eV": {"r²SCAN": 0.0}}, {"form": "B", "Mg": {"neighbours_A": {"Al": [2.85, 2.85, 2.85, 2.85, 2.85, 2.86, 2.86, 2.86, 2.86, 2.86, 2.86, 2.86]}, "next_atom_beyond_those_A": 3.98, "Voronoi_volume_A3": 16.5, "from_the_nearest_Al_site_A": 0.01}, "emptiest_Al_site_before_it_was_emptied": {"neighbours_A": {"Al": [2.82, 2.82, 2.82, 2.82, 2.82, 2.82, 2.82, 2.82, 2.82, 2.82, 2.82, 2.82]}, "next_atom_beyond_those_A": 3.99, "Voronoi_volume_A3": 15.9}, "nearest_atom_to_that_site_now_A": 2.78, "Mg_to_that_A": 3.99, "over_the_lowest_form_eV": {"r²SCAN": 0.01}}, {"form": "C", "Mg": {"neighbours_A": {"Al": [2.81, 2.81, 2.82, 2.82, 2.84, 2.85, 2.9, 2.9, 2.9, 2.91, 2.94]}, "next_atom_beyond_those_A": 3.84, "Voronoi_volume_A3": 18.0, "from_the_nearest_Al_site_A": 0.12}, "emptiest_Al_site_before_it_was_emptied": {"neighbours_A": {"Al": [2.82, 2.82, 2.82, 2.82, 2.82, 2.82, 2.82, 2.82, 2.82, 2.82, 2.82, 2.82]}, "next_atom_beyond_those_A": 3.99, "Voronoi_volume_A3": 15.9}, "nearest_atom_to_that_site_now_A": 2.7, "Mg_to_that_A": 2.7, "over_the_lowest_form_eV": {"r²SCAN": 0.02}}, {"form": "D", "Mg": {"neighbours_A": {"Al": [2.85, 2.85, 2.85, 2.86, 2.86, 2.86, 2.86, 2.86, 2.86, 2.86, 2.86, 2.86]}, "next_atom_beyond_those_A": 3.99, "Voronoi_volume_A3": 16.5, "from_the_nearest_Al_site_A": 0.0}, "emptiest_Al_site_before_it_was_emptied": {"neighbours_A": {"Al": [2.82, 2.82, 2.82, 2.82, 2.82, 2.82, 2.82, 2.82, 2.82, 2.82, 2.82, 2.82]}, "next_atom_beyond_those_A": 3.99, "Voronoi_volume_A3": 15.9}, "nearest_atom_to_that_site_now_A": 2.78, "Mg_to_that_A": 6.31, "over_the_lowest_form_eV": {"r²SCAN": 0.04}}], "lowest_form_over_the_lowest_state_of_Mg_here_eV": {"r²SCAN": 0.72, "PBEsol": 0.75, "RPBE": 0.63}, "main_hops": [{"hop": 1, "between_forms": ["C", "C"], "atoms_that_move_A": [["Mg", 2.58]], "Mg_at_the_top": {"neighbours_A": {"Al": [2.65, 2.66, 2.66, 2.66, 3.09, 3.09, 3.09, 3.09]}, "next_atom_beyond_those_A": 3.68, "Voronoi_volume_A3": 20.6}, "top_over_its_two_ends_eV": {"r²SCAN": [0.61, 0.61]}, "top_over_the_lowest_form_eV": {"r²SCAN": 0.63}}, {"hop": 2, "between_forms": ["C", "B"], "atoms_that_move_A": [["Al", 2.71]], "Al_at_the_top": {"neighbours_A": {"Al": [2.58, 2.58, 2.6, 2.6, 3.02, 3.05, 3.1], "Mg": [3.04]}, "next_atom_beyond_those_A": 3.67, "Voronoi_volume_A3": 20.0}, "top_over_its_two_ends_eV": {"r²SCAN": [0.7, 0.71]}, "top_over_the_lowest_form_eV": {"r²SCAN": 0.72}}], "lowest_route_in_any_direction": {"hops_in_a_repeat": 7, "repeat_A": 2.83, "highest_hop": 2, "migration_barrier_eV": {"r²SCAN": 0.72, "PBEsol": 0.58, "RPBE": 0.55}}}, {"defect": "Mg as an interstitial, or on a site beside an interstitial Al atom", "not_calculated": "The learned potential put this defect's forms, and any routes that it found, over 1 eV above another's."}], "at_the_boundary": [{"defect": "Mg on a site", "searched": {"PET-MAD": {"starts": 10, "forms": 2}, "r²SCAN": {"forms": 2}}, "forms": [{"form": "A", "Mg": {"height_A": 2.29, "neighbours_A": {"Al": [2.85, 2.85, 2.86, 2.86, 2.86, 2.86, 2.86, 2.86, 2.86, 2.87, 2.87, 2.87]}, "next_atom_beyond_those_A": 3.99, "Voronoi_volume_A3": 16.6, "from_the_nearest_Al_site_A": 0.04}, "over_the_lowest_form_eV": {"r²SCAN": 0.0}}, {"form": "B", "Mg": {"height_A": 0.0, "neighbours_A": {"Al": [2.86, 2.86, 2.86, 2.86, 2.86, 2.86, 2.87, 2.87, 2.87, 2.88, 2.88, 2.88]}, "next_atom_beyond_those_A": 3.99, "Voronoi_volume_A3": 16.7, "from_the_nearest_Al_site_A": 0.02}, "over_the_lowest_form_eV": {"r²SCAN": 0.04}}], "lowest_form_over_the_lowest_state_of_Mg_here_eV": {"r²SCAN": 0.0, "PBEsol": 0.0, "RPBE": 0.0}}, {"defect": "Mg in place of Al, with one Al vacancy", "searched": {"PET-MAD": {"starts": 46, "forms": 16, "paths": 57}, "r²SCAN": {"forms": 13, "paths": 3, "further_tops_looked_at": 10}}, "forms": [{"form": "A", "Mg": {"height_A": 2.3, "neighbours_A": {"Al": [2.85, 2.86, 2.86, 2.86, 2.86, 2.86, 2.86, 2.86, 2.87, 2.9, 2.9, 2.91]}, "next_atom_beyond_those_A": 3.98, "Voronoi_volume_A3": 16.7, "from_the_nearest_Al_site_A": 0.03}, "emptiest_Al_site_before_it_was_emptied": {"height_A": 2.33, "neighbours_A": {"Al": [2.82, 2.82, 2.82, 2.82, 2.82, 2.82, 2.82, 2.82, 2.82, 2.84, 2.84, 2.84]}, "next_atom_beyond_those_A": 3.99, "Voronoi_volume_A3": 16.0}, "nearest_atom_to_that_site_now_A": 2.74, "Mg_to_that_A": 5.65, "over_the_lowest_form_eV": {"r²SCAN": 0.0}}, {"form": "B", "Mg": {"height_A": 2.28, "neighbours_A": {"Al": [2.85, 2.85, 2.85, 2.85, 2.85, 2.85, 2.87, 2.87, 2.87, 2.87, 2.88, 2.88]}, "next_atom_beyond_those_A": 3.98, "Voronoi_volume_A3": 16.6, "from_the_nearest_Al_site_A": 0.05}, "emptiest_Al_site_before_it_was_emptied": {"height_A": 2.33, "neighbours_A": {"Al": [2.82, 2.82, 2.82, 2.82, 2.82, 2.82, 2.82, 2.82, 2.82, 2.84, 2.84, 2.84]}, "next_atom_beyond_those_A": 3.99, "Voronoi_volume_A3": 16.0}, "nearest_atom_to_that_site_now_A": 2.78, "Mg_to_that_A": 4.6, "over_the_lowest_form_eV": {"r²SCAN": 0.03}}, {"form": "C", "Mg": {"height_A": 2.28, "neighbours_A": {"Al": [2.85, 2.85, 2.85, 2.86, 2.86, 2.86, 2.86, 2.86, 2.87, 2.87, 2.88, 2.89]}, "next_atom_beyond_those_A": 3.98, "Voronoi_volume_A3": 16.6, "from_the_nearest_Al_site_A": 0.05}, "emptiest_Al_site_before_it_was_emptied": {"height_A": 2.33, "neighbours_A": {"Al": [2.82, 2.82, 2.82, 2.82, 2.82, 2.82, 2.82, 2.82, 2.82, 2.84, 2.84, 2.84]}, "next_atom_beyond_those_A": 3.99, "Voronoi_volume_A3": 16.0}, "nearest_atom_to_that_site_now_A": 2.75, "Mg_to_that_A": 5.4, "over_the_lowest_form_eV": {"r²SCAN": 0.04}}, {"form": "D", "Mg": {"height_A": 0.11, "neighbours_A": {"Al": [2.82, 2.83, 2.83, 2.83, 2.85, 2.85, 2.91, 2.91, 2.91, 2.94, 2.95]}, "next_atom_beyond_those_A": 3.83, "Voronoi_volume_A3": 18.3, "from_the_nearest_Al_site_A": 0.14}, "emptiest_Al_site_before_it_was_emptied": {"height_A": 2.33, "neighbours_A": {"Al": [2.82, 2.82, 2.82, 2.82, 2.82, 2.82, 2.82, 2.82, 2.82, 2.84, 2.84, 2.84]}, "next_atom_beyond_those_A": 3.99, "Voronoi_volume_A3": 16.0}, "nearest_atom_to_that_site_now_A": 2.7, "Mg_to_that_A": 2.7, "over_the_lowest_form_eV": {"r²SCAN": 0.07}}, {"form": "E", "Mg": {"height_A": 0.01, "neighbours_A": {"Al": [2.85, 2.85, 2.86, 2.86, 2.86, 2.86, 2.87, 2.87, 2.87, 2.87, 2.87, 2.88]}, "next_atom_beyond_those_A": 3.99, "Voronoi_volume_A3": 16.6, "from_the_nearest_Al_site_A": 0.02}, "emptiest_Al_site_before_it_was_emptied": {"height_A": 2.33, "neighbours_A": {"Al": [2.82, 2.82, 2.82, 2.82, 2.82, 2.82, 2.82, 2.82, 2.82, 2.84, 2.84, 2.84]}, "next_atom_beyond_those_A": 3.99, "Voronoi_volume_A3": 16.0}, "nearest_atom_to_that_site_now_A": 2.77, "Mg_to_that_A": 3.99, "over_the_lowest_form_eV": {"r²SCAN": 0.07}}, {"form": "F", "Mg": {"height_A": 2.18, "neighbours_A": {"Al": [2.81, 2.81, 2.82, 2.82, 2.84, 2.85, 2.91, 2.91, 2.92, 2.92, 2.96]}, "next_atom_beyond_those_A": 3.84, "Voronoi_volume_A3": 18.3, "from_the_nearest_Al_site_A": 0.16}, "emptiest_Al_site_before_it_was_emptied": {"height_A": 0.0, "neighbours_A": {"Al": [2.82, 2.82, 2.82, 2.82, 2.82, 2.82, 2.84, 2.84, 2.84, 2.84, 2.84, 2.84]}, "next_atom_beyond_those_A": 4.01, "Voronoi_volume_A3": 16.1}, "nearest_atom_to_that_site_now_A": 2.68, "Mg_to_that_A": 2.68, "over_the_lowest_form_eV": {"r²SCAN": 0.1}}], "lowest_form_over_the_lowest_state_of_Mg_here_eV": {"r²SCAN": 0.66, "PBEsol": 0.67, "RPBE": 0.55}, "main_hops": [{"hop": 1, "between_forms": ["D", "F"], "atoms_that_move_A": [["Mg", 2.54]], "Mg_at_the_top": {"height_A": 1.15, "neighbours_A": {"Al": [2.68, 2.68, 2.68, 2.68]}, "next_atom_beyond_those_A": 3.07, "Voronoi_volume_A3": 20.8}, "top_over_its_two_ends_eV": {"r²SCAN": [0.54, 0.52]}, "top_over_the_lowest_form_eV": {"r²SCAN": 0.61}}, {"hop": 2, "between_forms": ["B", "F"], "atoms_that_move_A": [["Al", 2.76]], "Al_at_the_top": {"height_A": 1.17, "neighbours_A": {"Al": [2.61, 2.61, 2.62, 2.62]}, "next_atom_beyond_those_A": 3.05, "Voronoi_volume_A3": 20.0}, "top_over_its_two_ends_eV": {"r²SCAN": [0.68, 0.61]}, "top_over_the_lowest_form_eV": {"r²SCAN": 0.71}}, {"hop": 3, "between_forms": ["D", "E"], "atoms_that_move_A": [["Al", 2.7]], "Al_at_the_top": {"height_A": 2.33, "neighbours_A": {"Al": [2.59, 2.59, 2.6, 2.62, 3.0, 3.04, 3.09], "Mg": [3.0]}, "next_atom_beyond_those_A": 3.67, "Voronoi_volume_A3": 20.0}, "top_over_its_two_ends_eV": {"r²SCAN": [0.66, 0.66]}, "top_over_the_lowest_form_eV": {"r²SCAN": 0.73}}], "lowest_route_along_[1-10]": {"hops_in_a_repeat": 6, "repeat_A": {"[1-10]": 1.41, "[11-2]": 2.45}, "highest_hop": 3, "migration_barrier_eV": {"r²SCAN": 0.73, "PBEsol": 0.58, "RPBE": 0.56}}, "lowest_route_along_[11-2]": {"hops_in_a_repeat": 6, "repeat_A": {"[1-10]": 1.41, "[11-2]": 2.45}, "highest_hop": 3, "migration_barrier_eV": {"r²SCAN": 0.73, "PBEsol": 0.58, "RPBE": 0.56}}}, {"defect": "Mg as an interstitial, or on a site beside an interstitial Al atom", "not_calculated": "The learned potential put this defect's forms, and any routes that it found, over 1 eV above another's."}], "result": {"in the perfect crystal": {"carried_in_r²SCAN_by": "Mg in place of Al, with one Al vacancy", "activation_energy_eV": {"r²SCAN": 1.44, "PBEsol": 1.33, "RPBE": 1.18}}, "along [1-10]": {"carried_in_r²SCAN_by": "Mg in place of Al, with one Al vacancy", "activation_energy_eV": {"r²SCAN": 1.39, "PBEsol": 1.26, "RPBE": 1.11}}, "along [11-2]": {"carried_in_r²SCAN_by": "Mg in place of Al, with one Al vacancy", "activation_energy_eV": {"r²SCAN": 1.39, "PBEsol": 1.26, "RPBE": 1.11}}, "segregation_energy_eV_negative_if_bound": {"r²SCAN": -0.04, "PBEsol": -0.03, "RPBE": -0.03}, "easiest_top_over_the_lowest_state_in_the_perfect_crystal_eV": {"r²SCAN": 1.35, "PBEsol": 1.22, "RPBE": 1.08}, "easiest_direction_less_the_perfect_crystal_eV": {"r²SCAN": -0.06, "PBEsol": -0.07, "RPBE": -0.07}, "agreement": "The methods agree on the sign. In r²SCAN, PBEsol and RPBE the activation energy is lower along the boundary. They span 0.01 eV, or 14% of the largest.", "with_the_segregation_energy_counted": {"about": "That difference plus the segregation energy is the change in the activation energy of the flux of Mg, while it's dilute and in equilibrium with the perfect crystal. A strongly bound one soon fills its sites, and then gains less.", "easiest_direction_less_the_perfect_crystal_eV": {"r²SCAN": -0.09, "PBEsol": -0.1, "RPBE": -0.1}, "agreement": "The methods agree on the sign. In r²SCAN, PBEsol and RPBE that flux has a lower activation energy along the boundary. They span 0.01 eV, or 10% of the largest."}, "log10_rates": {"about": "The common logarithm of (kT/h) exp(−E/kT), per second, with that activation energy as E. The prefactor is assumed, and entropies and correlation are left out, so it may be off by a few powers of ten.", "at_100_C": {"easiest direction": {"r²SCAN": -5.9, "PBEsol": -4.1, "RPBE": -2.1, "spread": 3.8}, "perfect crystal": {"r²SCAN": -6.6, "PBEsol": -5.1, "RPBE": -3.0, "spread": 3.6}}, "at_400_C": {"easiest direction": {"r²SCAN": 2.7, "PBEsol": 3.7, "RPBE": 4.8, "spread": 2.1}, "perfect crystal": {"r²SCAN": 2.4, "PBEsol": 3.2, "RPBE": 4.3, "spread": 1.9}}}}, "structures": {"of": "Mg in place of Al, with one Al vacancy, at the boundary, relaxed in r²SCAN", "cell_A": [[8.4739, 4.8924, 0.0], [-8.4739, 4.8924, 0.0], [0.0, 0.0, 27.7267]], "boundary_at_z_A": 13.86, "symbols": "Al Al Al Al Al Al Al Al Al Al Al Al Al Al Al Al Al Al Al Al Al Al Al Al Al Al Al Al Al Al Al Al Al Al Al Al Al Al Al Al Al Al Al Al Al Al Al Al Al Al Al Al Al Al Al Al Al Al Al Al Al Al Al Al Al Al Al Al Al Al Al Al Al Al Al Al Al Al Al Al Al Al Al Al Al Al Al Al Al Al Al Al Al Al Al Al Al Al Al Al Al Al Al Al Al Al Al Al Al Al Al Al Al Al Al Al Al Al Al Al Al Al Al Al Al Al Al Al Al Al Al Al Al Al Al Al Al Al Al Al Al Al Mg", "lowest_form_A": [[-4.94, 6.12, 0.0], [-3.53, 3.67, 0.0], [-2.12, 6.12, 0.0], [-0.71, 8.56, 0.0], [-0.71, 3.67, 0.0], [0.71, 6.12, 0.0], [2.12, 8.56, 0.0], [0.71, 1.22, 0.0], [2.12, 3.67, 0.0], [3.53, 6.12, 0.0], [4.94, 3.67, 0.0], [6.36, 6.12, 0.0], [-3.53, 5.3, 2.32], [-3.53, 6.93, 4.62], [-4.94, 6.12, 6.93], [-3.53, 5.28, 9.23], [-4.96, 6.11, 13.9], [-3.52, 6.94, 16.21], [-3.53, 5.3, 18.5], [-4.94, 6.12, 20.8], [-3.53, 6.93, 23.11], [-3.53, 5.3, 25.41], [-2.12, 2.86, 2.32], [-2.12, 4.49, 4.62], [-3.54, 3.66, 6.94], [-2.12, 2.85, 9.24], [-2.1, 4.46, 11.55], [-3.53, 3.68, 13.88], [-2.11, 4.48, 16.2], [-2.11, 2.86, 18.5], [-3.53, 3.67, 20.8], [-2.12, 4.49, 23.11], [-2.12, 2.85, 25.41], [-0.71, 5.3, 2.33], [-0.7, 6.94, 4.62], [-2.11, 6.11, 6.93], [-0.7, 5.31, 9.25], [-0.62, 6.93, 11.55], [-2.09, 6.1, 13.9], [-0.69, 6.93, 16.19], [-0.7, 5.3, 18.49], [-2.11, 6.12, 20.8], [-0.7, 6.93, 23.11], [-0.71, 5.3, 25.41], [0.71, 7.75, 2.32], [0.71, 9.38, 4.62], [-0.7, 8.56, 6.94], [0.73, 7.74, 9.27], [0.73, 9.35, 11.55], [-0.69, 8.56, 13.88], [0.72, 9.38, 16.18], [0.71, 7.75, 18.5], [-0.7, 8.56, 20.8], [0.71, 9.38, 23.11], [0.71, 7.75, 25.41], [0.71, 2.86, 2.32], [0.71, 4.49, 4.62], [-0.7, 3.67, 6.93], [0.7, 2.86, 9.24], [0.73, 4.52, 11.54], [-0.69, 3.66, 13.88], [0.71, 4.49, 16.18], [0.71, 2.86, 18.5], [-0.7, 3.68, 20.8], [0.71, 4.49, 23.11], [0.71, 2.85, 25.41], [2.12, 5.3, 2.32], [2.12, 6.93, 4.62], [0.71, 6.12, 6.93], [2.11, 5.33, 9.27], [0.73, 6.12, 13.84], [2.13, 6.94, 16.2], [2.12, 5.3, 18.5], [0.71, 6.12, 20.8], [2.12, 6.93, 23.11], [2.12, 5.3, 25.41], [3.53, 7.75, 2.32], [3.54, 9.38, 4.62], [2.12, 8.56, 6.93], [3.51, 7.73, 9.27], [3.5, 9.32, 11.55], [2.12, 8.55, 13.85], [3.53, 9.38, 16.19], [3.54, 7.75, 18.49], [2.12, 8.56, 20.8], [3.53, 9.38, 23.11], [3.53, 7.75, 25.41], [2.12, 0.41, 2.32], [2.12, 2.04, 4.62], [0.71, 1.23, 6.93], [2.13, 0.41, 9.25], [2.09, 2.04, 11.55], [0.71, 1.22, 13.88], [2.12, 2.05, 16.2], [2.13, 0.41, 18.49], [0.71, 1.22, 20.8], [2.12, 2.04, 23.11], [2.12, 0.41, 25.41], [3.53, 2.86, 2.32], [3.53, 4.49, 4.62], [2.12, 3.68, 6.94], [3.52, 2.86, 9.23], [3.5, 4.56, 11.55], [2.13, 3.68, 13.87], [3.54, 4.5, 16.19], [3.53, 2.86, 18.5], [2.12, 3.67, 20.8], [3.53, 4.49, 23.11], [3.53, 2.85, 25.41], [4.94, 5.3, 2.32], [4.95, 6.93, 4.62], [3.53, 6.12, 6.93], [4.94, 5.3, 9.25], [4.92, 6.94, 11.54], [3.53, 6.13, 13.84], [4.95, 6.94, 16.19], [4.95, 5.3, 18.49], [3.54, 6.12, 20.8], [4.94, 6.93, 23.11], [4.94, 5.3, 25.41], [6.36, 2.85, 2.32], [6.36, 4.49, 4.62], [4.95, 3.67, 6.93], [6.37, 2.86, 9.23], [6.38, 4.51, 11.55], [4.96, 3.69, 13.9], [6.37, 4.49, 16.2], [6.36, 2.86, 18.5], [4.95, 3.67, 20.8], [6.36, 4.48, 23.11], [6.36, 2.85, 25.41], [7.77, 5.3, 2.32], [7.77, 6.93, 4.62], [6.36, 6.11, 6.93], [7.78, 5.3, 9.24], [7.77, 6.93, 11.54], [6.37, 6.13, 13.88], [7.77, 6.93, 16.2], [7.78, 5.3, 18.5], [6.36, 6.12, 20.8], [7.77, 6.93, 23.11], [7.77, 5.3, 25.41], [-3.53, 6.94, 11.57]], "top_of_the_easiest_route_A": [[-4.94, 6.12, 0.0], [-3.53, 3.67, 0.0], [-2.12, 6.12, 0.0], [-0.71, 8.56, 0.0], [-0.71, 3.67, 0.0], [0.71, 6.12, 0.0], [2.12, 8.56, 0.0], [0.71, 1.22, 0.0], [2.12, 3.67, 0.0], [3.53, 6.12, 0.0], [4.94, 3.67, 0.0], [6.36, 6.12, 0.0], [-3.54, 5.29, 2.32], [-3.54, 6.92, 4.62], [-4.99, 6.1, 6.89], [-3.63, 5.23, 9.12], [-3.46, 6.98, 16.21], [-3.48, 5.33, 18.5], [-4.91, 6.14, 20.81], [-3.51, 6.95, 23.11], [-3.52, 5.31, 25.41], [-2.13, 2.84, 2.32], [-2.13, 4.47, 4.61], [-3.56, 3.63, 6.89], [-2.16, 2.84, 9.26], [-2.84, 5.75, 11.53], [-3.44, 3.71, 13.77], [-2.06, 4.52, 16.19], [-2.07, 2.89, 18.5], [-3.5, 3.7, 20.81], [-2.1, 4.5, 23.11], [-2.11, 2.86, 25.41], [-0.72, 5.29, 2.32], [-0.72, 6.92, 4.62], [-2.14, 6.1, 6.93], [-0.8, 5.28, 9.33], [-0.58, 7.0, 11.6], [-1.97, 6.2, 13.97], [-0.63, 6.99, 16.24], [-0.66, 5.33, 18.5], [-2.08, 6.14, 20.8], [-0.68, 6.95, 23.11], [-0.69, 5.31, 25.41], [0.69, 7.74, 2.32], [0.68, 9.36, 4.62], [-0.75, 8.54, 6.95], [0.68, 7.72, 9.24], [0.69, 9.42, 11.54], [-0.64, 8.63, 13.9], [0.78, 9.43, 16.2], [0.76, 7.78, 18.51], [-0.67, 8.59, 20.81], [0.73, 9.4, 23.11], [0.72, 7.76, 25.41], [0.69, 2.85, 2.32], [0.69, 4.47, 4.63], [-0.74, 3.66, 6.94], [0.65, 2.85, 9.23], [0.67, 4.49, 11.56], [-0.66, 3.71, 13.85], [0.76, 4.52, 16.2], [0.75, 2.89, 18.5], [-0.67, 3.69, 20.81], [0.73, 4.5, 23.11], [0.72, 2.86, 25.41], [2.1, 5.29, 2.32], [2.1, 6.91, 4.62], [0.67, 6.08, 6.96], [2.08, 5.26, 9.25], [2.15, 6.87, 11.54], [0.78, 6.14, 13.9], [2.18, 6.97, 16.21], [2.16, 5.33, 18.5], [0.74, 6.14, 20.81], [2.14, 6.95, 23.11], [2.13, 5.31, 25.41], [3.52, 7.74, 2.32], [3.51, 9.36, 4.61], [2.09, 8.54, 6.92], [3.49, 7.69, 9.2], [3.42, 9.29, 11.45], [2.16, 8.57, 13.86], [3.6, 9.41, 16.17], [3.58, 7.78, 18.5], [2.16, 8.59, 20.81], [3.56, 9.39, 23.11], [3.54, 7.76, 25.41], [2.1, 0.4, 2.32], [2.09, 2.03, 4.61], [0.67, 1.21, 6.92], [2.06, 0.39, 9.2], [2.09, 2.04, 11.48], [0.74, 1.27, 13.87], [2.18, 2.08, 16.19], [2.17, 0.44, 18.5], [0.74, 1.25, 20.8], [2.14, 2.06, 23.11], [2.13, 0.42, 25.41], [3.52, 2.84, 2.32], [3.52, 4.46, 4.62], [2.09, 3.64, 6.94], [3.51, 2.81, 9.26], [3.56, 4.4, 11.56], [2.16, 3.72, 13.88], [3.59, 4.53, 16.19], [3.58, 2.89, 18.5], [2.15, 3.7, 20.81], [3.55, 4.5, 23.11], [3.54, 2.86, 25.41], [4.93, 5.29, 2.32], [4.93, 6.91, 4.61], [3.5, 6.08, 6.92], [4.91, 5.25, 9.25], [4.95, 6.94, 11.52], [3.59, 6.15, 13.88], [5.0, 6.98, 16.18], [4.99, 5.34, 18.5], [3.57, 6.14, 20.8], [4.96, 6.95, 23.11], [4.96, 5.31, 25.41], [6.34, 2.84, 2.32], [6.34, 4.47, 4.63], [4.92, 3.64, 6.94], [6.29, 2.78, 9.33], [6.35, 4.46, 11.56], [5.03, 3.75, 13.88], [6.42, 4.54, 16.21], [6.4, 2.89, 18.51], [4.98, 3.7, 20.81], [6.38, 4.5, 23.11], [6.37, 2.86, 25.41], [7.75, 5.29, 2.32], [7.74, 6.92, 4.62], [6.32, 6.1, 6.94], [7.72, 5.27, 9.24], [7.73, 6.97, 11.54], [6.4, 6.18, 13.87], [7.83, 6.97, 16.19], [7.82, 5.33, 18.5], [6.39, 6.14, 20.8], [7.79, 6.95, 23.11], [7.78, 5.31, 25.41], [-4.83, 6.18, 13.74]]}, "run_times": ["search for forms and paths on the learned potential PET-MAD, 12 runs (107 to 144 atoms): 2 to 4,137 s each on 8 vCPUs (AMD EPYC, Intel Xeon).", "search for forms and paths on the learned potential PET-MAD, 2 runs (143 to 145 atoms): 401 to 7,250 s each on 16 vCPUs (AMD EPYC).", "r²SCAN relaxations of forms, paths and saddles in the DFT code, 17 runs (107 to 144 atoms): 61 to 737 s each on 8 vCPUs (AMD EPYC, Intel Xeon).", "r²SCAN single point, with a search for lower electronic states, in the DFT code, 17 runs (107 to 144 atoms): 13 to 27 s each on one H100.", "PBEsol stresses of the perfect crystal, for its lattice, in the DFT code (1 atoms): 4 s on 16 vCPUs (AMD EPYC).", "PBEsol single point, with a search for lower electronic states, in the DFT code, 10 runs (107 to 144 atoms): 11 to 29 s each on one H100.", "RPBE stresses of the perfect crystal, for its lattice, in the DFT code (1 atoms): 4 s on 16 vCPUs (AMD EPYC).", "RPBE single point, with a search for lower electronic states, in the DFT code, 10 runs (107 to 144 atoms): 11 to 16 s each on one H100.", "r²SCAN single point, with a search for lower electronic states, in the DFT code (144 atoms): 11 s on one H200.", "PBEsol single point, with a search for lower electronic states, in the DFT code (144 atoms): 13 s on one H200.", "RPBE single point, with a search for lower electronic states, in the DFT code (144 atoms): 90 s on 16 vCPUs (Intel Xeon 6975P-C).", "r²SCAN single point, with a search for lower electronic states, in the DFT code (108 atoms): 56 s on 16 vCPUs (Intel Xeon).", "r²SCAN single point, with a search for lower electronic states, in the DFT code (108 atoms): 95 s on 8 vCPUs (AMD EPYC).", "PBEsol single point, with a search for lower electronic states, in the DFT code (108 atoms): 39 s on 8 vCPUs (AMD EPYC).", "RPBE single point, with a search for lower electronic states, in the DFT code (108 atoms): 50 s on 8 vCPUs (AMD EPYC)."]}